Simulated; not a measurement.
{"material": "amorphous Si₉₅Y₅ oxynitride with 24% N", "family": "silicate, aluminate and oxynitride glasses", "design": {"Al": 0, "Mg": 0, "Sr": 0, "La": 0, "Y": 5, "Sc": 0, "Ta": 0, "Ti": 0, "nitrogen": 24}, "nominal_atomic_percent": {"Si": 34.38, "Y": 1.81, "O": 48.5, "N": 15.31}, "method": "One small cell of this glass, which a learned potential quenched from the melt. r²SCAN in the DFT code relaxed the atoms without spin, in a cell whose volume the potential had set, and HSE06 was run on the result. A gap lies between a cell's highest filled and lowest empty levels at Γ, so tail and defect states count. The formation energy is from the elements' crystals and O₂ and N₂ molecules, with no correction. The quench is many orders of magnitude faster than any real melt's, and the glass has no hydrogen or pores, so a deposited film may be denser or lighter. This composition may crystallise, unmix or lose nitrogen when it is really melted.", "check_against_measurements": "None of these values has been checked against measurements.", "atoms_in_the_cell": {"N": 13, "O": 40, "Si": 29, "Y": 1}, "shows_crystalline_order": false, "formation_energy_ev_per_atom": -2.391, "r2scan_gap_ev": 4.412, "hse06_gap_ev": 5.4, "relaxation": {"converged": true, "steps": 7, "energy_change_ev": -0.099, "largest_force_left_ev_per_angstrom": 0.06}, "structure_from_the_learned_potential": {"cubic_cell_side_angstrom": 10.369, "positions_angstrom": {"N": [[2.6, 8.85, 0.976], [0.767, 0.344, 0.022], [1.491, 2.653, 8.953], [8.709, 1.922, 4.423], [2.476, 8.976, 6.027], [4.269, 3.442, 6.384], [3.361, 5.986, 5.843], [2.18, 6.86, 2.444], [2.449, 4.096, 3.843], [1.676, 3.867, 6.758], [5.843, 2.215, 4.123], [0.318, 5.266, 9.168], [9.812, 3.023, 0.32]], "O": [[9.13, 7.503, 8.124], [8.613, 7.088, 4.914], [6.766, 8.576, 3.941], [6.333, 1.659, 6.898], [7.218, 9.532, 7.734], [4.662, 10.183, 7.21], [1.437, 9.352, 3.396], [4.151, 7.576, 7.467], [2.409, 1.136, 6.796], [10.317, 8.421, 1.358], [6.512, 5.488, 0.793], [6.103, 6.727, 5.662], [3.145, 4.826, 8.729], [7.767, 3.692, 2.694], [7.059, 6.049, 3.217], [2.557, 9.589, 8.655], [8.984, 0.311, 1.688], [6.8, 7.448, 9.29], [10.272, 1.834, 6.711], [10.297, 10.086, 5.316], [0.103, 5.422, 3.818], [1.064, 4.793, 1.452], [6.979, 3.806, 5.509], [0.72, 7.515, 5.083], [4.876, 3.002, 9.186], [0.908, 1.851, 4.13], [9.935, 5.645, 6.536], [4.518, 7.986, 2.791], [8.982, 5.497, 1.171], [5.914, 0.713, 9.404], [1.543, 2.277, 1.681], [6.594, 8.194, 1.315], [3.47, 1.552, 3.26], [4.46, 6.917, 0.384], [3.45, 0.944, 10.354], [8.748, 9.337, 9.82], [1.425, 7.058, 7.668], [5.534, 0.019, 2.512], [5.482, 5.295, 7.772], [5.263, 2.213, 1.322]], "Si": [[10.173, 4.673, 0.386], [5.886, 8.843, 2.63], [4.449, 4.069, 8.068], [7.095, 7.087, 4.462], [7.596, 5.188, 1.964], [1.36, 2.259, 7.273], [4.911, 6.366, 6.666], [0.83, 2.082, 0.057], [1.63, 4.32, 8.472], [7.423, 2.933, 4.184], [10.311, 6.424, 7.934], [3.539, 7.54, 1.571], [2.685, 7.375, 6.688], [2.383, 10.072, 10.187], [1.38, 8.381, 2.1], [6.095, 7.0, 0.303], [7.96, 8.464, 8.736], [10.003, 6.34, 5.084], [4.877, 1.71, 10.181], [6.067, 0.327, 7.81], [10.046, 1.326, 5.185], [2.899, 4.336, 5.614], [3.063, 10.078, 7.189], [1.145, 9.073, 4.967], [5.719, 2.724, 5.807], [2.158, 2.47, 3.218], [5.036, 1.521, 2.802], [9.746, 9.794, 0.612], [1.511, 5.344, 2.921]], "Y": [[9.555, 2.146, 2.366]]}}, "structure_relaxed_by_dft": {"cubic_cell_side_angstrom": 10.369, "positions_angstrom": {"N": [[2.614, 8.858, 0.969], [0.772, 0.348, 0.027], [1.511, 2.662, 8.948], [8.701, 1.92, 4.429], [2.492, 8.974, 6.026], [4.261, 3.442, 6.37], [3.356, 5.975, 5.873], [2.17, 6.855, 2.408], [2.438, 4.086, 3.823], [1.674, 3.867, 6.753], [5.837, 2.204, 4.118], [0.325, 5.267, 9.173], [9.801, 3.006, 0.294]], "O": [[9.138, 7.518, 8.136], [8.617, 7.117, 4.957], [6.762, 8.57, 3.96], [6.344, 1.674, 6.894], [7.218, 9.536, 7.727], [4.673, 10.205, 7.192], [1.433, 9.348, 3.386], [4.164, 7.573, 7.47], [2.419, 1.147, 6.789], [10.325, 8.43, 1.338], [6.499, 5.503, 0.821], [6.094, 6.712, 5.664], [3.141, 4.845, 8.725], [7.743, 3.671, 2.69], [7.102, 6.043, 3.238], [2.564, 9.603, 8.645], [8.972, 0.294, 1.707], [6.814, 7.455, 9.303], [10.264, 1.845, 6.721], [10.318, 10.101, 5.323], [0.116, 5.463, 3.833], [1.03, 4.767, 1.472], [6.972, 3.797, 5.5], [0.742, 7.533, 5.087], [4.855, 2.995, 9.18], [0.898, 1.85, 4.118], [9.972, 5.662, 6.541], [4.522, 7.941, 2.783], [8.974, 5.469, 1.172], [5.908, 0.703, 9.399], [1.514, 2.272, 1.684], [6.606, 8.194, 1.332], [3.455, 1.528, 3.251], [4.47, 6.952, 0.35], [3.453, 0.952, 10.347], [8.732, 9.365, 9.828], [1.438, 7.068, 7.683], [5.51, 10.357, 2.518], [5.477, 5.277, 7.768], [5.27, 2.19, 1.326]], "Si": [[10.156, 4.644, 0.378], [5.878, 8.818, 2.645], [4.428, 4.068, 8.065], [7.106, 7.083, 4.478], [7.593, 5.174, 1.972], [1.355, 2.256, 7.276], [4.905, 6.353, 6.673], [0.816, 2.083, 0.032], [1.631, 4.326, 8.46], [7.417, 2.921, 4.186], [10.32, 6.433, 7.945], [3.544, 7.538, 1.549], [2.694, 7.379, 6.701], [2.389, 10.081, 10.182], [1.385, 8.384, 2.082], [6.105, 7.012, 0.318], [7.962, 8.479, 8.744], [10.01, 6.37, 5.098], [4.882, 1.708, 10.177], [6.075, 0.344, 7.804], [10.037, 1.337, 5.199], [2.893, 4.334, 5.599], [3.076, 10.086, 7.18], [1.156, 9.09, 4.963], [5.706, 2.728, 5.796], [2.142, 2.452, 3.198], [5.024, 1.494, 2.811], [9.748, 9.805, 0.623], [1.506, 5.343, 2.912]], "Y": [[9.574, 2.131, 2.366]]}}, "run_times": ["a learned potential's quench at 7 K/ps in LAMMPS, 4 melts to a run, 4 runs (398 atoms): 3,348 to 3,700 s each on 4 vCPUs (Intel Xeon).", "a learned potential's quench of 6 small cells in LAMMPS (80 atoms): 256 s on 4 vCPUs (AMD EPYC).", "r²SCAN relaxation, 6 runs (80 to 83 atoms): 33 to 58 s each on 16 vCPUs (Intel Xeon).", "r²SCAN single point, 6 runs (80 to 83 atoms): 5 to 13 s each on 16 vCPUs (AMD EPYC, Intel Xeon).", "HSE06 single point, 6 runs (80 to 83 atoms): 18 to 51 s each on 16 vCPUs (Intel Xeon)."]}